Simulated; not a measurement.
{"formula": "Cu2HfS3", "space_group": "P2_1/m", "property": "Seebeck coefficient against doping and temperature", "of": {"carriers": "electrons"}, "method": {"name": "Boltzmann equation at a constant relaxation time, on HSE06's bands with spin–orbit coupling, as our own script fitted them to its levels and r²SCAN's", "program": "The DFT code and BoltzTraP2 26.3.1", "known_error": "In our tests on 16 doped crystals with gaps under 1 eV in r²SCAN, it missed 66 measured coefficients by 20 μV/K in the median, and nine in ten by under 70."}, "notes": ["BoltzTraP2 interpolated the bands from 411 k-points that symmetry leaves distinct, and misses further points near the edges by about 1 meV.", "Each mass is that of one parabolic band with as many electrons and the same conductivity or Seebeck coefficient.", "While one sign of carrier conducts, the coefficient depends on how the relaxation time changes with energy, and not on its length. The second set of values has scattering in proportion to the density of states, which in doped crystals missed measurements by more, nearly always falling short, and sometimes had the wrong sign.", "The highest power factor is sought among the dopings of 10¹⁷ to 10²¹ per cm³ that give the coefficient the carriers' own sign, and leave the Fermi level within 0.5 eV of the gap.", "Doping only moves the Fermi level in the static crystal's bands, which is crude at 10²¹ per cm³. Phonon drag and polarons are left out, and whether the crystal can be so doped or so heated isn't calculated.", "The remaining notes are on the crystal's structure and ground state.", "r²SCAN puts Cu's and Ag's filled d levels too high, so such a compound's gap is typically 0.6 to 1.1 eV too narrow, and can close."], "caution": "Some of these results are doubtful; see the notes after them.", "values": {"net_doping_per_cm3": [1e+18, 1e+19, 1e+20, 1e+21], "seebeck_coefficient_microvolt_per_K": {"300 K": [-609, -411, -220, -35], "600 K": [-668, -470, -271, -68], "900 K": [-693, -497, -298, -97]}, "seebeck_coefficient_with_scattering_by_density_of_states_microvolt_per_K": {"300 K": [-562, -366, -193, -58], "600 K": [-673, -475, -282, -84], "900 K": [-701, -506, -308, -95]}, "seebeck_coefficient_by_axis_microvolt_per_K": {"best conducting": {"300 K": [-619, -422, -229, -36], "600 K": [-674, -476, -276, -69], "900 K": [-698, -501, -301, -98]}, "second": {"300 K": [-539, -341, -148, 3], "600 K": [-598, -400, -202, -27], "900 K": [-622, -436, -238, -67]}, "third": {"300 K": [-559, -360, -162, -8], "600 K": [-612, -414, -215, -55], "900 K": [-610, -466, -272, -147]}}, "conductivity_over_relaxation_time_1e18_per_ohm_m_s": {"300 K": [0.027, 0.27, 2.6, 23], "600 K": [0.025, 0.25, 2.5, 22], "900 K": [0.024, 0.24, 2.4, 21]}, "conductivity_over_relaxation_time_by_axis_1e18_per_ohm_m_s": {"best conducting": {"300 K": [0.07, 0.7, 7.0, 67], "600 K": [0.069, 0.69, 6.9, 65], "900 K": [0.067, 0.67, 6.7, 62]}, "second": {"300 K": [0.0094, 0.092, 0.75, 1.7], "600 K": [0.0049, 0.049, 0.44, 1.7], "900 K": [0.0034, 0.034, 0.31, 1.7]}, "third": {"300 K": [0.0013, 0.013, 0.11, 0.32], "600 K": [0.00078, 0.0077, 0.071, 0.34], "900 K": [0.00061, 0.0059, 0.056, 0.39]}}, "undoped_seebeck_coefficient_microvolt_per_K": {"900 K": 21}, "undoped_seebeck_coefficient_with_scattering_by_density_of_states_microvolt_per_K": {"900 K": 163}, "undoped_seebeck_coefficient_by_axis_microvolt_per_K": {"best conducting": {"900 K": -252}, "second": {"900 K": 709}, "third": {"900 K": 918}}, "undoped_conductivity_over_relaxation_time_1e18_per_ohm_m_s": {"900 K": 0.0017}, "undoped_conductivity_over_relaxation_time_by_axis_1e18_per_ohm_m_s": {"best conducting": {"900 K": 0.0037}, "second": {"900 K": 0.00079}, "third": {"900 K": 0.00051}}, "undoped_carriers_of_each_sign_per_cm3": {"900 K": 3.4e+16}, "fermi_level_above_the_conduction_band_bottom_eV": {"300 K": [-0.12, -0.06, 0.01, 0.16], "600 K": [-0.29, -0.17, -0.04, 0.16], "900 K": [-0.47, -0.29, -0.1, 0.16]}, "conductivity_mass_in_electron_masses": {"300 K": [1.1, 1.1, 1.1, 1.2], "600 K": [1.1, 1.1, 1.1, 1.3], "900 K": [1.2, 1.2, 1.2, 1.3]}, "seebeck_mass_in_electron_masses": {"300 K": [2.4, 2.5, 2.5, 1.2], "600 K": [1.9, 1.9, 1.9, 1.2], "900 K": [1.6, 1.6, 1.6, 1.2]}, "highest_power_factor_over_relaxation_time_1e10_W_per_m_K2_s": {"300 K": 14, "600 K": 23, "900 K": 29}, "doping_at_that_power_factor_per_cm3": {"300 K": 2e+20, "600 K": 3e+20, "900 K": 4e+20}, "seebeck_coefficient_at_that_power_factor_microvolt_per_K": {"300 K": -160, "600 K": -181, "900 K": -184}, "gap_of_these_bands_eV": 1.4}, "structure": {"cell": {"a": 6.153, "b": 3.68, "c": 10.117, "beta": 94.22}, "sites": [["Cu", "2e", 0.0537, 0.25, 0.413], ["Cu", "2e", 0.6433, 0.25, 0.2571], ["Hf", "2e", 0.9876, 0.25, 0.8285], ["S", "2e", 0.2062, 0.25, 0.627], ["S", "2e", 0.2773, 0.25, 0.2483], ["S", "2e", 0.7803, 0.25, 0.0539]], "relaxed_in": "r²SCAN", "starting_structure": "a guess, made by putting other elements into another crystal's structure, and relaxing or resizing it with learned potentials"}, "ground_state": {"method": "r²SCAN", "program": "dft", "energy_above_hull_meV_per_atom": 0, "magnetic_order": "none"}, "notes_on_the_results": {"notes": ["The bands are r²SCAN's, corrected by a fit to HSE06's own levels at 50 k-points. Near the edges the fit misses a point that is left out of it by about 8 meV, on average.", "The bands have a gap of 1.40 eV, against a gap of 0.71 eV in r²SCAN with spin–orbit coupling.", "Within 0.3 eV of their bottom, the conduction bands have minima at the zone-boundary point k = (0.5, 0, −0.5) (one valley). Here k is in the reciprocal axes of the conventional cell. Near the valence band's top the fit misses one of HSE06's own levels by 36 meV. Valleys with a barrier of under 15 meV between them count as one.", "The undoped values hang on the gap, and the coefficient above all on the assumption that electrons and holes have the same relaxation time. At 900 K they hold only for a perfect crystal, since a real one's defects can outnumber so few carriers. At 300 and 600 K the gap is too wide for the sums to give them.", "The values without an axis are for grains of all orientations side by side. In so low a symmetry the axes are the conductivity's principal ones, which are found anew at each doping and temperature. It can conduct under 5% as well along the second and along the third as it does at best, so the coefficient there is of little use, and a few carriers of the other sign can set it."]}, "run_times": {"this_property": ["r²SCAN+SOC single point with band energies, 9 runs (12 atoms, 80 k-points): from 14 s (bands at 8 k-points) to 40 s (bands at 84 k-points) on 16 vCPUs (AMD EPYC), summing to 4.4 min.", "Gaussian-process model of a hybrid's correction to the bands, 4 runs: 2 s each on 4 vCPUs (AMD EPYC), summing to 8 s.", "HSE06+SOC single point with band energies, 4 runs (12 atoms, 18 k-points, light settings): from 90 s (bands at 9 k-points) to 1.9 min (bands at 12 k-points) on 16 vCPUs (AMD EPYC), summing to 6.7 min.", "BoltzTraP2, band interpolation and Boltzmann transport (12 atoms, 7 bands, 411 irreducible k-points): 4 s on 4 vCPUs (AMD EPYC).", "BoltzTraP2, band interpolation and search for valleys (12 atoms, 7 bands, 411 irreducible k-points): 4 s on 4 vCPUs (AMD EPYC).", "Together these used 3.0 vCPU-hours."]}}